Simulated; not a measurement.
{"formula": "Y2Ni3AuSi4", "space_group": "P-4m2", "property": "orbital make-up of the electronic states", "method": {"name": "r²SCAN, with Löwdin's projections of the states", "program": "our DFT code", "known_error": "In our tests on 61 crystals, our DFT code and VASP agreed within 0.05 eV on a centre and 1 point on a share nine times in ten, but another choice of orbitals often changes a share by 10 to 60% of itself, and typically moves a centre by 0.1 eV, or by 0.3 for an early metal's d and 0.7 for a metal's p."}, "notes": ["Our DFT code projects the states on free atoms' orbitals, made orthogonal by Löwdin's method, and our own script averages over energy, so counts and shares are approximate.", "A shell's centre is the mean energy of the middle 80% of its filled states, over all its element's atoms, and its marks are the means around their 10% and 90% points. Its count includes its share of the bonds, so a formally empty shell has one too.", "Energies are from the Fermi level, and states are counted down to −12 eV, or −17 for Y 4d and Si 3p. A shell may have gaps between its marks, so its centre is a mean and needn't be a level. Weight in a distant band can pull a mark far out, and the centre too.", "Densities of states are of both spins, and are converged to about 5%, except beside narrow peaks and in dips. Those at the Fermi level are averaged over about 0.1 eV, so beside a steep edge they take in its tail.", "The rest of the states lies in shells that aren't named, such as most elements' outer s, or in no orbital, as between the atoms. Most metals' empty p shells aren't projected on, so their neighbours' counts and shares take in part of that weight.", "The d shell of Y is wide enough to take in part of the neighbours' states, so its weight in the filled states and at the Fermi level can be too high.", "These states are calculated without spin–orbit coupling, which would split Au 5d."], "values": {"filled_shells": {"Y 4d": {"electrons_per_atom": 2.3, "centre_eV": -2.92, "lower_mark_eV": -8.2, "upper_mark_eV": -0.4}, "Ni 3d": {"electrons_per_atom": 8.9, "centre_eV": -2.41, "lower_mark_eV": -4.1, "upper_mark_eV": -1.0}, "Au 5d": {"electrons_per_atom": 9.5, "centre_eV": -6.05, "lower_mark_eV": -7.4, "upper_mark_eV": -3.6}, "Si 3p": {"electrons_per_atom": 3.0, "centre_eV": -3.77, "lower_mark_eV": -7.3, "upper_mark_eV": -0.9}}, "states_at_the_fermi_level_per_eV_per_atom": 0.36, "mean_states_per_eV_per_atom_in_ranges_from_the_fermi_level": {"−1.5 to 0 eV": 0.64, "−0.3 to 0 eV": 0.46, "0 to 0.3 eV": 0.32, "0 to 1.5 eV": 0.31}, "shares_at_the_fermi_level_percent": {"Ni 3d": 31, "Si 3p": 27, "Y 4d": 26, "Au 5d": 4, "the rest": 11}, "states_at_the_fermi_level_per_eV_per_atom_of_its_element": {"Y 4d": 0.48, "Ni 3d": 0.38, "Au 5d": 0.14, "Si 3p": 0.25}}, "structure": {"cell": {"a": 4.001, "c": 9.659}, "sites": [["Y", "2g", 0, 0.5, 0.2604], ["Ni", "1a", 0, 0, 0], ["Ni", "2g", 0, 0.5, 0.6178], ["Au", "1b", 0.5, 0.5, 0], ["Si", "1c", 0.5, 0.5, 0.5], ["Si", "1d", 0, 0, 0.5], ["Si", "2g", 0, 0.5, 0.8522]], "relaxed_in": "r²SCAN", "starting_structure": "a guess, made by putting other elements into a known structure and scaling its cell"}, "ground_state": {"method": "r²SCAN", "program": "our DFT code", "energy_above_hull_meV_per_atom": 5, "magnetic_order": "none"}, "notes_on_the_results": {"notes": ["Within 1.5 eV of the Fermi level the density of states, per eV and atom and averaged over about 0.1 eV, is highest (0.93) at the lower end of that range. Within 1.5 eV of the Fermi level it is lowest (0.25) at the upper end of that range."]}, "run_times": {"this_property": ["Our DFT code, r²SCAN single point with density of states (10 atoms, 324 k-points, 1,792-point k-mesh for the density of states): 26 s on 16 vCPUs (AMD EPYC)."]}}